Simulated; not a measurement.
{"title": "Diffusion of F through hexagonal MoC, as an interstitial", "series": ["F in conducting carbides, between the sites", "Light impurities in hexagonal MoC, between the sites"], "method": "Plane-wave PAW DFT in VASP 6.6.1, in a neutral periodic cell of the ideal crystal, of fixed size, with no spin–orbit coupling. The supercells have no spin, though PBEsol tested the guest's main structures for a moment. The learned potentials PET-MAD-S 1.6 and PET-OMAD-S 1.0 proposed structures and shaped the optimiser's steps, and give none of the values. r²SCAN relaxed them with quicker settings: a coarse 2×2×2 k-mesh, a smearing of 0.2 eV, a cutoff of 400 eV, and softer PAW datasets, some with fewer semicore shells. Those also gave the guest's force constants, by central differences with the host held still. Its final energies are single points at 500 eV, with the recommended or harder datasets, on a 5×5×5 mesh in the coarse mesh's density (Harris's energy), extrapolated from a smearing of 0.1 eV to none. For those each structure was given any symmetry that it had within 0.1 Å, and stretched to those datasets' lattice, which was relaxed at 800 eV. r²SCAN+rVV10, PBEsol and RPBE gave single points at those structures on the coarse mesh, stretched to each one's own lattice (for r²SCAN+rVV10 only to first order, by the pressure), and take r²SCAN's correction for the mesh and its force constants. Each relaxed its own gases and elements.", "search": "Between them the potentials found 13 forms and tried 106 paths. r²SCAN's runs on those that could matter numbered 25 for single points, 2 for relaxations and 1 for searches for saddles. Each new saddle that converged was followed down to its ends. Twenty random cases were searched again, harder and from another seed but with the same potentials. They gave no path that was over 0.02 eV (1%) lower. The guest may push out a host atom that stays near, but the crystal has no other defect. In a real film, grain boundaries are often much faster than the lattice.", "definitions": "A migration barrier is the highest saddle of the lowest path found on which the guest can travel without end in those directions, over its lowest form. Directions are on the conventional cell's three axes. The diffusivity is a lone interstitial's, from harmonic transition-state theory for each hop found, summed over the crystal's network of them. It counts only the guest's own vibrations, and leaves out the host's, tunnelling, recrossing, expansion, melting and changes of phase. The theory fails where a barrier is under a few kT, and an error of 0.1 eV is 0.75 decades at 400 °C. The activation energy and D₀ are those of the tangent to ln D against 1/kT. The permeability is the interstitials' steady flux times a film's thickness, with 1 bar of each named gas on one side and no guest on the other. It assumes a dilute solution, surfaces in equilibrium with the gases, and that no compound of the guest forms, so under a reactive gas it's only a coefficient, to be scaled down to the guest's real activity. A relaxation volume is the defect's swelling of the crystal at a fixed shape: the rise in the cell's pressure times its volume, over the bulk modulus for an even scaling of the perfect crystal. A free crystal's can differ much where the crystal is anisotropic or its atoms shift under pressure, and a small one even in sign. The strain energy is roughly what the even swelling would release, and hasn't been taken off.", "known_errors": "We found no sound measurement for this sort of guest and host, so these values are unchecked. In tests, a still finer mesh moved barriers by up to 0.04 eV (3%) in eight cases, harder datasets at 600 eV by up to 0.01 eV (1%) in six, and a self-consistent density by as much in five. The fine mesh's own correction can be 0.2 eV (about 10%), so the path that the coarse one chose may not be quite the lowest. The cell's size wasn't tested. Relaxation volumes come from the coarse mesh, and were up to 12% off for five interstitials, and probably about 20% for copper's vacancy, though one doubtful test gave 50%. A hop that seemed to lie well under the highest had only one single point, which can miss its top.", "host": {"name": "hexagonal MoC", "structure": "WC type", "space_group": "P-6m2 (187)", "r²SCAN lattice constants, Å": [2.914, 2.914, 2.819], "r²SCAN bulk modulus, under a uniform stretch with no relaxation, GPa": 364, "supercell": "128 sites, about 11 Å or more from their images", "formation energy, eV per atom": {"r²SCAN": -0.2, "r²SCAN+rVV10": -0.21, "PBEsol": -0.22, "RPBE": -0.18}, "r²SCAN mean Bader charges, e": {"Mo": 1.29, "C": -1.29}}, "traps": "In r²SCAN, the C vacancy binds this guest by 4.81 eV. In r²SCAN, the Mo vacancy binds this guest by 3.90 eV. That vacancy isn't a plain one: with the guest a host atom leaves its site. With vacancies in equilibrium, r²SCAN has at most about 10^-21 of the guests as interstitials at 400 °C. So a measured diffusivity would be that much lower, unless the guest moves faster with vacancies, which wasn't calculated. Such traps lower the effective diffusivity, but not the steady permeation by interstitials.", "values": {"migration barrier in all three dimensions, eV": {"static": {"r²SCAN": 2.69, "r²SCAN+rVV10": 2.72, "PBEsol": 2.62, "RPBE": 2.41}, "with zero-point energies": {"r²SCAN": 2.65, "r²SCAN+rVV10": 2.68, "PBEsol": 2.62, "RPBE": 2.41}}, "agreement": "r²SCAN, r²SCAN+rVV10, PBEsol and RPBE put the lowest static barrier from 2.41 to 2.72 eV, a spread of 12% of r²SCAN's value.", "diffusivity in the fastest direction": {"direction, in r²SCAN at 400 °C": "along [0 0 1]", "log₁₀ D, with D in m²/s": {"100 °C": {"r²SCAN": -41.8, "r²SCAN+rVV10": -42.2, "PBEsol": -42.0, "RPBE": -39.1}, "400 °C": {"r²SCAN": -26.0, "r²SCAN+rVV10": -26.2, "PBEsol": -26.2, "RPBE": -24.6}, "800 °C": {"r²SCAN": -18.7, "r²SCAN+rVV10": -18.8, "PBEsol": -18.8, "RPBE": -17.9}}, "activation energy at 400 °C, eV": {"r²SCAN": 2.61, "r²SCAN+rVV10": 2.64, "PBEsol": 2.62, "RPBE": 2.41}, "log₁₀ D₀ at 400 °C, with D₀ in m²/s": {"r²SCAN": -6.4, "r²SCAN+rVV10": -6.4, "PBEsol": -6.5, "RPBE": -6.5}}, "diffusivity in the slowest direction": {"direction, in r²SCAN at 400 °C": "within the (0 0 1) plane", "log₁₀ D, with D in m²/s": {"100 °C": {"r²SCAN": -42.1, "r²SCAN+rVV10": -42.4, "PBEsol": -42.2, "RPBE": -39.4}, "400 °C": {"r²SCAN": -26.3, "r²SCAN+rVV10": -26.5, "PBEsol": -26.4, "RPBE": -24.9}, "800 °C": {"r²SCAN": -19.0, "r²SCAN+rVV10": -19.1, "PBEsol": -19.1, "RPBE": -18.1}}, "activation energy at 400 °C, eV": {"r²SCAN": 2.61, "r²SCAN+rVV10": 2.64, "PBEsol": 2.62, "RPBE": 2.41}, "log₁₀ D₀ at 400 °C, with D₀ in m²/s": {"r²SCAN": -6.7, "r²SCAN+rVV10": -6.7, "PBEsol": -6.8, "RPBE": -6.8}}, "log₁₀ of the permeability in the fastest direction, in atoms m⁻¹ s⁻¹": {"under F₂": {"100 °C": {"r²SCAN": -45.5, "r²SCAN+rVV10": -44.8, "PBEsol": -48.5, "RPBE": -51.3}, "400 °C": {"r²SCAN": -17.0, "r²SCAN+rVV10": -16.7, "PBEsol": -18.8, "RPBE": -20.3}, "800 °C": {"r²SCAN": -3.8, "r²SCAN+rVV10": -3.6, "PBEsol": -4.9, "RPBE": -5.9}}, "under HF and H₂": {"100 °C": {"r²SCAN": -82.9, "r²SCAN+rVV10": -82.2, "PBEsol": -85.7, "RPBE": -87.0}, "400 °C": {"r²SCAN": -37.9, "r²SCAN+rVV10": -37.5, "PBEsol": -39.5, "RPBE": -40.2}, "800 °C": {"r²SCAN": -17.0, "r²SCAN+rVV10": -16.8, "PBEsol": -18.0, "RPBE": -18.5}}}}, "the lowest form, in r²SCAN": {"form": "The guest lies 1.68 Å from the nearest site, which is one of Mo.", "guest's nearest atoms' distances, Å": {"Mo": [1.9, 1.9, 1.9], "C": [2.3, 2.3, 2.3, 2.3, 2.3, 2.3]}, "guest's Bader charge, e": -0.7, "guest's Bader volume, Å³": 6.3, "quanta of the guest's vibrations, meV": [43, 97, 97], "relaxation volume, Å³": 10.0, "strain energy of the fixed cell, eV": 0.08, "atoms around the guest (x y z from it, Å)": "Mo -1.64 -0.95 0.00; Mo 0.00 1.90 0.00; Mo 1.64 -0.95 0.00; C 1.54 0.89 -1.46; C 1.54 0.89 1.46; C 0.00 -1.78 -1.46; C 0.00 -1.78 1.46; C -1.54 0.89 -1.46; C -1.54 0.89 1.46; Mo -1.46 -0.84 -2.81; Mo -1.46 -0.84 2.81; Mo 0.00 1.69 -2.81; Mo 0.00 1.69 2.81; Mo 1.46 -0.84 -2.81; Mo 1.46 -0.84 2.81; Mo 0.00 -3.39 0.00; Mo -2.93 1.69 0.00; Mo 2.93 1.69 0.00"}, "the highest saddle for travel in all three dimensions, in r²SCAN": {"on a hop in which": "the guest moves 2.07 Å and an atom of C moves 1.78 Å", "form": "The guest lies 1.34 Å from the nearest site, which is one of C. Site with no atom of its own within 0.7 Å: C (1.3 Å from the guest). An atom of C (2.1 Å from the guest) lies off the sites, or shares one.", "guest's nearest atoms' distances, Å": {"Mo": [1.92, 2.01, 2.34, 2.42], "C": [2.13, 2.16, 2.24]}, "guest's Bader charge, e": -0.76, "guest's Bader volume, Å³": 7.1, "quanta of the guest's vibrations across the path, meV": [61, 91], "relaxation volume, Å³": 10.8, "strain energy of the fixed cell, eV": 0.1, "atoms around the guest (x y z from it, Å)": "Mo -1.13 -1.19 0.98; Mo 0.48 1.75 0.86; C -1.06 1.76 -0.58; C 0.50 -2.02 -0.60; C 2.01 0.79 -0.60; Mo 1.93 -1.01 0.85; Mo -0.98 -1.03 -1.95; C -1.05 0.71 2.27; Mo 0.51 1.64 -1.98; Mo 1.92 -0.99 -1.96; C 0.44 -1.87 2.29; C 1.90 0.70 2.25; Mo -2.51 1.57 0.90; C -2.46 -1.84 -0.54; C 0.52 3.36 -0.55"}, "path": {"about": "These hops can be repeated without end, with any steps between forms that differ by under 0.35 Å, which are taken to have no barrier and aren't listed. Energies here are r²SCAN's with the quicker settings, which can be 0.1 eV or more off, over form A, which is the lowest. A form with no energy wasn't fully relaxed in DFT, and its shape may be a learned potential's.", "forms": {"A": {"energy, eV": 0.0, "form": "The guest lies 1.68 Å from the nearest site, which is one of Mo.", "guest's nearest atoms' distances, Å": {"Mo": [1.9, 1.9, 1.9], "C": [2.3, 2.3, 2.3, 2.3, 2.3, 2.3]}}, "B": {"energy, eV": -0.01, "form": "The guest is on a site of C, 0.43 Å from its centre. An atom of C (2.3 Å from the guest) lies off the sites, or shares one.", "guest's nearest atoms' distances, Å": {"Mo": [2.03, 2.03, 2.45, 2.45, 2.45, 2.45], "C": [2.26, 2.6, 2.6]}}}, "hops": [{"from": "B", "to": "A", "in which": "the guest moves 2.07 Å and an atom of C moves 1.78 Å", "top, eV": 2.63}, {"from": "A", "to": "B", "in which": "the guest moves 2.07 Å and an atom of C moves 1.78 Å", "top, eV": 2.63}]}, "run_times": ["a perfect crystal, relaxed in r²SCAN in VASP, 4 runs (1 to 2 atoms): 68 to 170 s each on 32 vCPUs (AMD EPYC).", "a perfect crystal, relaxed in PBEsol in VASP, 3 runs (1 to 2 atoms): 40 to 88 s each on 32 vCPUs (AMD EPYC).", "a perfect crystal, relaxed in RPBE in VASP, 3 runs (1 to 2 atoms): 35 to 315 s each on 32 vCPUs (AMD EPYC, Intel Xeon).", "a perfect crystal, relaxed in r²SCAN+rVV10 in VASP, 3 runs (1 to 2 atoms): 50 to 160 s each on 32 vCPUs (AMD EPYC).", "a reference gas, relaxed in r²SCAN in VASP, with its vibrations, 3 runs (2 atoms): 197 to 355 s each on 16 vCPUs (AMD EPYC, Intel Xeon).", "a reference gas, relaxed in PBEsol in VASP, with its vibrations, 3 runs (2 atoms): 142 to 195 s each on 16 vCPUs (AMD EPYC, Intel Xeon).", "a reference gas, relaxed in RPBE in VASP, with its vibrations, 3 runs (2 atoms): 90 to 153 s each on 16 vCPUs (AMD EPYC).", "a reference gas, relaxed in r²SCAN+rVV10 in VASP, with its vibrations, 3 runs (2 atoms): 550 to 829 s each on 16 vCPUs (AMD EPYC).", "single points in r²SCAN and r²SCAN+rVV10 in VASP, with Bader charges by critic2, and r²SCAN's levels on the fine mesh, 4 runs (128 to 129 atoms): 2,926 to 6,758 s each on 32 vCPUs (AMD EPYC, Intel Xeon).", "a PBEsol single point in VASP, on the coarse mesh, 4 runs (128 to 129 atoms): 708 to 790 s each on 16 vCPUs (AMD EPYC, Intel Xeon).", "a RPBE single point in VASP, on the coarse mesh, 4 runs (128 to 129 atoms): 844 to 1,870 s each on 16 vCPUs (AMD EPYC, Intel Xeon).", "a search for forms and paths with the learned potential PET-MAD-S 1.6, which only proposes structures (129 atoms): 1,234 s on 8 vCPUs (AMD EPYC).", "a search for forms and paths with the learned potential PET-OMAD-S 1.0, which only proposes structures (129 atoms): 809 s on 8 vCPUs (AMD EPYC).", "the choice of the next runs, with any further paths from the learned potential PET-MAD-S 1.6, 4 runs: 2 to 3 s each on 4 vCPUs (AMD EPYC).", "a r²SCAN single point in VASP, to screen a proposed structure, 25 runs (129 atoms): 517 to 1,291 s each on 16 vCPUs (AMD EPYC, Intel Xeon).", "a r²SCAN relaxation in VASP, with the guest's force constants, 2 runs (129 atoms): 2,104 to 3,269 s each on 32 vCPUs (AMD EPYC).", "a r²SCAN search for a saddle in VASP, with the guest's force constants and a descent to its ends (129 atoms): 5,312 s on 32 vCPUs (AMD EPYC).", "PBEsol single points in VASP, with and without spin, 2 runs (129 atoms): 1,722 to 1,893 s each on 16 vCPUs (AMD EPYC)."]}